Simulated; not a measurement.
{"formula": "FrNa2NbO4", "space_group": "I-42m", "property": "band gap", "method": {"name": "HSE06, without phonons or spin–orbit coupling, but for the values that name the coupling", "program": "dft"}, "notes": ["The change that spin–orbit coupling makes to the gap is from HSE06 made self-consistent with it.", "The remaining notes are on the crystal's structure and ground state.", "Nearly all the compounds of Fr from which the hull is built are copies of like elements' compounds, so a missing competing phase is likelier than usual."], "values": {"band_gap_eV": 5.01, "gap_type": "direct", "valence_top_at": "Γ", "conduction_bottom_at": "Γ", "least_direct_gap_eV": 5.01, "band_gap_with_spin_orbit_eV": 4.77, "least_direct_gap_with_spin_orbit_eV": 4.77}, "structure": {"cell": {"a": 6.049, "c": 8.089}, "sites": [["Fr", "2a", 0, 0, 0], ["Na", "4d", 0, 0.5, 0.25], ["Nb", "2b", 0, 0, 0.5], ["O", "8i", 0.1747, 0.1747, 0.3636]], "relaxed_in": "r²SCAN", "starting_structure": "a guess, made by putting other elements into another crystal's structure, with its cell estimated from like compounds, by learned potentials and a fit to DFT's volumes"}, "ground_state": {"method": "r²SCAN", "program": "dft", "energy_above_hull_meV_per_atom": 58, "band_gap_eV": 4.11, "band_gap_with_spin_orbit_eV": 3.91, "magnetic_order": "none"}, "notes_on_the_results": {"on_the_method": {"known_error": "In our tests on 35 oxides of early transition metals to which it gave over 4 eV, HSE06's gap was always wider than the measured one, mostly an edge of absorption, by 1.0 eV on average."}}, "run_times": {"this_property": ["HSE06 single point with band energies (8 atoms, 45 k-points, bands at 4 k-points): 10 s on 16 vCPUs (Intel Xeon).", "HSE06 single point (8 atoms, 3×3×3 k-mesh): 9 s on 16 vCPUs (Intel Xeon).", "HSE06+SOC single point (8 atoms, 3×3×3 k-mesh): 38 s on 16 vCPUs (AMD EPYC).", "Together these used 15 vCPU-minutes."]}}